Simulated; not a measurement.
{"formula": "MgTh8S17", "space_group": "C2/m", "property": "orbital make-up of the electronic states", "method": {"name": "r²SCAN, with Löwdin's projections of the states", "program": "our DFT code", "known_error": "In our tests on 61 crystals, our DFT code and VASP agreed within 0.05 eV on a centre and 1 point on a share nine times in ten, but another choice of orbitals often changes a share by 10 to 60% of itself, and typically moves a centre by 0.1 eV, or by 0.3 for an early metal's d and 0.7 for a metal's p."}, "notes": ["Our DFT code projects the states on free atoms' orbitals, made orthogonal by Löwdin's method, and our own script averages over energy, so counts and shares are approximate.", "A shell's centre is the mean energy of the middle 80% of its filled states, over all its element's atoms, and its marks are the means around their 10% and 90% points. Its count includes its share of the bonds, so a formally empty shell has one too.", "Energies are from the valence-band top, and states are counted down to −12 eV, or −17 for Th 6d and S 3p. A shell may have gaps between its marks, so its centre is a mean and needn't be a level. Weight in a distant band can pull a mark far out, and the centre too.", "The shares of the highest filled and the lowest empty state are means over any states that are degenerate with them. Those within 0.3 eV can differ, since a flatter band nearby can outweigh that state.", "In reality the 5f states of Th are much changed by spin–orbit coupling and by correlation, which are left out, so their figures are only a rough guide.", "The rest of the states lies in shells that aren't named, such as most elements' outer s, or in no orbital, as between the atoms. Most metals' empty p shells aren't projected on, so their neighbours' counts and shares take in part of that weight.", "The d shell of Th is wide enough to take in part of the neighbours' states, so its weight in the filled states can be too high.", "The f shell of Th is empty in the free atom, so its count is mixed in from other states, and its weight in the filled states depends much on the projection.", "r²SCAN puts the empty f levels of Th too low, so their share of the lowest empty states can be too high.", "These states are calculated without spin–orbit coupling, which would split Th 5f and Th 6d.", "The remaining notes are on the crystal's structure and ground state.", "The gap in r²SCAN is typically 20 to 30% too narrow, by our tests."], "structure": {"cell": {"a": 13.757, "b": 8.664, "c": 10.812, "beta": 101.26}, "sites": [["Mg", "2a", 0, 0, 0], ["Th", "4i", 0.2053, 0, 0.4549], ["Th", "4i", 0.3136, 0, 0.9755], ["Th", "8j", 0.056, 0.2448, 0.7048], ["S", "2c", 0, 0, 0.5], ["S", "4i", 0.0603, 0, 0.2298], ["S", "4i", 0.2062, 0, 0.7188], ["S", "4i", 0.3053, 0, 0.2454], ["S", "4i", 0.4773, 0, 0.8308], ["S", "8j", 0.1273, 0.3029, 0.4708], ["S", "8j", 0.1344, 0.1942, 0.9637]], "relaxed_in": "r²SCAN", "starting_structure": "a guess, made by putting other elements into another crystal's structure, and relaxing or resizing it with learned potentials"}, "values": {"filled_shells": {"Th 6d": {"electrons_per_atom": 2.2, "centre_eV": null, "lower_mark_eV": null, "upper_mark_eV": -1.4}, "Th 5f": {"electrons_per_atom": 0.6, "centre_eV": -1.78, "lower_mark_eV": -4.9, "upper_mark_eV": -0.6}, "S 3p": {"electrons_per_atom": 4.6, "centre_eV": -2.22, "lower_mark_eV": -3.9, "upper_mark_eV": -0.8}}, "shares_within_0.3_eV_of_the_valence_band_top_percent": {"S 3p": 86, "Th 5f": 7, "Th 6d": 4, "the rest": 3}, "shares_within_0.3_eV_of_the_conduction_band_bottom_percent": {"Th 6d": 57, "Th 5f": 31, "S 3p": 5, "the rest": 8}, "shares_of_the_highest_filled_state_percent": {"S 3p": 89, "Th 5f": 6, "Th 6d": 2, "the rest": 3}, "shares_of_the_lowest_empty_state_percent": {"Th 6d": 63, "Th 5f": 26, "S 3p": 3, "the rest": 8}}, "ground_state": {"method": "r²SCAN", "program": "our DFT code", "energy_above_hull_meV_per_atom": 0, "magnetic_order": "none"}, "notes_on_the_results": {"notes": ["Part of Th 6d lies far down, among the s bands, which pull its lower mark down to −11.8 eV, and can pull its centre too, which comes out at −4.01 eV, so neither is given as a value."]}, "run_times": {"this_property": ["Our DFT code, r²SCAN single point with density of states (26 atoms, 48 k-points, 384-point k-mesh for the density of states): 2.4 min on 16 vCPUs (Intel Xeon)."]}}